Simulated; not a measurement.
{"series": "Nb clusters on bare monoclinic HfO₂(-111)", "what_changes": "the number of atoms", "about": "These values are gathered from the members' own records, and the series may have further members that aren't given here. A pair of members is compared in the methods that have both. The methods disagree on it if two put it in opposite orders, each by more than any stated margin, and it's otherwise too close to tell if one is within that margin. Signs are counted likewise. A percentage is null where the mean size is within the margin. Agreement between methods doesn't show that they're right.", "quantities": [{"quantity": "binding of the last atom, against a lone adatom, in eV", "methods_and_checks": ["Slab DFT in our DFT code, on the lowest flat and heaped clusters that a search with learned potentials and DFT found. Each semilocal method relaxed those, and any hybrid's or VASP's values are single points. A positive binding is a gain. One that breaks or much stretches a bond of the slab counts as reacted, and is used only where no other was found, or where most clusters react. A cluster is heaped if an atom sits on top of others, or stands over 1.2 Å above one and clearly further from the slab, so an upright one counts. Any other is called flat, and can be tilted, puckered or even three-dimensional. Either may be a saddle. This method missed our own marks against measurements. In r²SCAN+rVV10, dimers' binding on metals had a median error of 47% (0.09 eV; always guessing the measured median gives 34%), too strong in 6 of 14, with the right sign in 10 of 11 changes over 0.1 eV. Lone atoms' binding, nearly all on metals, had a median error of 26% (0.53 eV; always guessing the measured median gives 15%), too strong in 21 of 26, with the right sign in 48 of 62 changes over 0.1 eV. Whether the flat cluster of six is the lower gave the observed wetting in 50 of 59 pairs, and wrongly said 'wets' in 9 and 'does not wet' in 0, while guessing that metals alone are wetted gets 50. No nitride, silica or passivated face was among these. The search can miss a form's lowest cluster, and the slab, its mesh or a sheet's cell can be too small. A search of twice the effort from another seed, on 25 random pairs whose surface mostly stays intact, ended over 0.1 eV lower for 8 of 129 structures and as much higher for 1 (by at most 1.2 eV, or 11% of that one's binding against free atoms). It found 6 forms that the first hadn't, and missed 3. With a denser mesh (and a metal one layer thicker) or a wider sheet, the binding per atom of 12 clusters of four against free atoms moved by at most 0.09 eV (2%). Heaped less flat moved by at most 0.11 eV (10% of its mean size), but for one case whose new search missed the lowest heap, by 2.0 eV."], "members": [{"member": "2 atoms", "note": "Its own record lists doubts.", "r²SCAN+rVV10": 2.51, "PBEsol": 3.23, "rev-vdW-DF2": 3.13, "HSE06+D3(BJ)": 2.51}, {"member": "3 atoms", "note": "Its own record lists doubts.", "r²SCAN+rVV10": 2.79, "PBEsol": 3.55, "rev-vdW-DF2": 3.36}, {"member": "4 atoms", "note": "Its own record lists doubts.", "r²SCAN+rVV10": 2.57, "PBEsol": 3.01, "rev-vdW-DF2": 2.84}, {"member": "5 atoms", "note": "Its own record lists doubts.", "r²SCAN+rVV10": 2.41, "PBEsol": 3.19, "rev-vdW-DF2": 3.12}, {"member": "6 atoms", "note": "Its flat form's atoms differ in height by 1.2 Å, so that form isn't a level layer. Its own record lists doubts.", "r²SCAN+rVV10": 2.74, "PBEsol": 3.31, "rev-vdW-DF2": 3.13}], "agreement": {"margin": 0.05, "all methods": {"on_each_member's_sign": {"agree": 5, "disagree": 0}, "on_each_pair's_order": {"agree": 4, "disagree": 2, "too_close_to_tell": 4}}, "PBEsol against r²SCAN+rVV10": {"on_each_member's_sign": {"agree": 5, "disagree": 0}, "on_each_pair's_order": {"agree": 6, "disagree": 2, "too_close_to_tell": 2}, "mean_difference": 0.654, "mean_absolute_difference_as_percent_of_the_mean_size": 25.1, "mean_absolute_difference_in_changes_between_members_as_percent_of_their_mean_size": 87.9}, "rev-vdW-DF2 against r²SCAN+rVV10": {"on_each_member's_sign": {"agree": 5, "disagree": 0}, "on_each_pair's_order": {"agree": 4, "disagree": 2, "too_close_to_tell": 4}, "mean_difference": 0.512, "mean_absolute_difference_as_percent_of_the_mean_size": 19.7, "mean_absolute_difference_in_changes_between_members_as_percent_of_their_mean_size": 112.1}}}, {"quantity": "energy per atom over the bulk metal, in eV", "methods_and_checks": ["Slab DFT in our DFT code, on the lowest flat and heaped clusters that a search with learned potentials and DFT found. Each semilocal method relaxed those, and any hybrid's or VASP's values are single points. A positive binding is a gain. One that breaks or much stretches a bond of the slab counts as reacted, and is used only where no other was found, or where most clusters react. A cluster is heaped if an atom sits on top of others, or stands over 1.2 Å above one and clearly further from the slab, so an upright one counts. Any other is called flat, and can be tilted, puckered or even three-dimensional. Either may be a saddle. This method missed our own marks against measurements. In r²SCAN+rVV10, dimers' binding on metals had a median error of 47% (0.09 eV; always guessing the measured median gives 34%), too strong in 6 of 14, with the right sign in 10 of 11 changes over 0.1 eV. Lone atoms' binding, nearly all on metals, had a median error of 26% (0.53 eV; always guessing the measured median gives 15%), too strong in 21 of 26, with the right sign in 48 of 62 changes over 0.1 eV. Whether the flat cluster of six is the lower gave the observed wetting in 50 of 59 pairs, and wrongly said 'wets' in 9 and 'does not wet' in 0, while guessing that metals alone are wetted gets 50. No nitride, silica or passivated face was among these. The search can miss a form's lowest cluster, and the slab, its mesh or a sheet's cell can be too small. A search of twice the effort from another seed, on 25 random pairs whose surface mostly stays intact, ended over 0.1 eV lower for 8 of 129 structures and as much higher for 1 (by at most 1.2 eV, or 11% of that one's binding against free atoms). It found 6 forms that the first hadn't, and missed 3. With a denser mesh (and a metal one layer thicker) or a wider sheet, the binding per atom of 12 clusters of four against free atoms moved by at most 0.09 eV (2%). Heaped less flat moved by at most 0.11 eV (10% of its mean size), but for one case whose new search missed the lowest heap, by 2.0 eV."], "members": [{"member": "2 atoms", "note": "Its own record lists doubts.", "r²SCAN+rVV10": 2.76, "PBEsol": 2.98, "rev-vdW-DF2": 2.84}, {"member": "3 atoms", "note": "Its own record lists doubts.", "r²SCAN+rVV10": 2.24, "PBEsol": 2.33, "rev-vdW-DF2": 2.25}, {"member": "4 atoms", "note": "Its own record lists doubts.", "r²SCAN+rVV10": 2.04, "PBEsol": 2.14, "rev-vdW-DF2": 2.08}, {"member": "5 atoms", "note": "Its own record lists doubts.", "r²SCAN+rVV10": 1.95, "PBEsol": 2.0, "rev-vdW-DF2": 1.92}, {"member": "6 atoms", "note": "Its flat form's atoms differ in height by 1.2 Å, so that form isn't a level layer. Its own record lists doubts.", "r²SCAN+rVV10": 1.84, "PBEsol": 1.88, "rev-vdW-DF2": 1.81}], "agreement": {"margin": 0.04, "all methods": {"on_each_member's_sign": {"agree": 5, "disagree": 0}, "on_each_pair's_order": {"agree": 10, "disagree": 0}}, "PBEsol against r²SCAN+rVV10": {"on_each_member's_sign": {"agree": 5, "disagree": 0}, "on_each_pair's_order": {"agree": 10, "disagree": 0}, "mean_difference": 0.1, "mean_absolute_difference_as_percent_of_the_mean_size": 4.6, "mean_absolute_difference_in_changes_between_members_as_percent_of_their_mean_size": 19.2}, "rev-vdW-DF2 against r²SCAN+rVV10": {"on_each_member's_sign": {"agree": 5, "disagree": 0}, "on_each_pair's_order": {"agree": 10, "disagree": 0}, "mean_difference": 0.014, "mean_absolute_difference_as_percent_of_the_mean_size": 1.8, "mean_absolute_difference_in_changes_between_members_as_percent_of_their_mean_size": 13.6}}}, {"quantity": "heaped less flat, for the whole cluster (positive if flat is lower), in eV", "methods_and_checks": ["Slab DFT in our DFT code, on the lowest flat and heaped clusters that a search with learned potentials and DFT found. Each semilocal method relaxed those, and any hybrid's or VASP's values are single points. A positive binding is a gain. One that breaks or much stretches a bond of the slab counts as reacted, and is used only where no other was found, or where most clusters react. A cluster is heaped if an atom sits on top of others, or stands over 1.2 Å above one and clearly further from the slab, so an upright one counts. Any other is called flat, and can be tilted, puckered or even three-dimensional. Either may be a saddle. This method missed our own marks against measurements. In r²SCAN+rVV10, dimers' binding on metals had a median error of 47% (0.09 eV; always guessing the measured median gives 34%), too strong in 6 of 14, with the right sign in 10 of 11 changes over 0.1 eV. Lone atoms' binding, nearly all on metals, had a median error of 26% (0.53 eV; always guessing the measured median gives 15%), too strong in 21 of 26, with the right sign in 48 of 62 changes over 0.1 eV. Whether the flat cluster of six is the lower gave the observed wetting in 50 of 59 pairs, and wrongly said 'wets' in 9 and 'does not wet' in 0, while guessing that metals alone are wetted gets 50. No nitride, silica or passivated face was among these. The search can miss a form's lowest cluster, and the slab, its mesh or a sheet's cell can be too small. A search of twice the effort from another seed, on 25 random pairs whose surface mostly stays intact, ended over 0.1 eV lower for 8 of 129 structures and as much higher for 1 (by at most 1.2 eV, or 11% of that one's binding against free atoms). It found 6 forms that the first hadn't, and missed 3. With a denser mesh (and a metal one layer thicker) or a wider sheet, the binding per atom of 12 clusters of four against free atoms moved by at most 0.09 eV (2%). Heaped less flat moved by at most 0.11 eV (10% of its mean size), but for one case whose new search missed the lowest heap, by 2.0 eV."], "members": [{"member": "3 atoms", "note": "Its own record lists doubts.", "r²SCAN+rVV10": 2.09, "PBEsol": 2.07, "rev-vdW-DF2": 1.94}, {"member": "4 atoms", "note": "Its own record lists doubts.", "r²SCAN+rVV10": 0.41, "PBEsol": 0.42, "rev-vdW-DF2": 0.34, "HSE06+D3(BJ)": 0.38}, {"member": "5 atoms", "note": "Its own record lists doubts.", "r²SCAN+rVV10": -0.37, "PBEsol": -0.58, "rev-vdW-DF2": -0.57}, {"member": "6 atoms", "note": "Its flat form's atoms differ in height by 1.2 Å, so that form isn't a level layer. Its own record lists doubts.", "r²SCAN+rVV10": -0.96, "PBEsol": -0.99, "rev-vdW-DF2": -0.98, "HSE06+D3(BJ)": -0.95}], "agreement": {"margin": 0.05, "all methods": {"on_each_member's_sign": {"agree": 4, "disagree": 0}, "on_each_pair's_order": {"agree": 6, "disagree": 0}}, "PBEsol against r²SCAN+rVV10": {"on_each_member's_sign": {"agree": 4, "disagree": 0}, "on_each_pair's_order": {"agree": 6, "disagree": 0}, "mean_difference": -0.0625, "mean_absolute_difference_as_percent_of_the_mean_size": 7.0, "mean_absolute_difference_in_changes_between_members_as_percent_of_their_mean_size": 6.7}, "rev-vdW-DF2 against r²SCAN+rVV10": {"on_each_member's_sign": {"agree": 4, "disagree": 0}, "on_each_pair's_order": {"agree": 6, "disagree": 0}, "mean_difference": -0.11, "mean_absolute_difference_as_percent_of_the_mean_size": 11.5, "mean_absolute_difference_in_changes_between_members_as_percent_of_their_mean_size": 6.2}, "HSE06+D3(BJ) against r²SCAN+rVV10": {"on_each_member's_sign": {"agree": 2, "disagree": 0}, "on_each_pair's_order": {"agree": 1, "disagree": 0}, "mean_difference": -0.01, "mean_absolute_difference_as_percent_of_the_mean_size": 2.9, "mean_absolute_difference_in_changes_between_members_as_percent_of_their_mean_size": 2.9}}}]}